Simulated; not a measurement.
{"subject": "a clean grain boundary", "material": "RhAl (CsCl type)", "boundary": "Σ3 (110)/(114)[1-10] asymmetric tilt boundary", "method": "Plane-wave PAW DFT in our DFT code, at 0 K, without vibrations or spin–orbit coupling. The cell is a periodic bicrystal of 78 atoms, with two equivalent boundaries about 14 Å apart. r²SCAN relaxed its atoms (to 0.01 eV/Å, from a shaken start in place of the program's test for saddles) and its third vector, with the other two held at r²SCAN's bulk lattice. The boundary's energy is the bicrystal's excess over the perfect crystal, on the same k-points in the plane. The work of separation is the energy to part one boundary into two faces in the same repeat, so it has no plastic work and no larger reconstruction. The faces are as the cut leaves them, and may keep part of the boundary. r²SCAN relaxed the faces on a coarser mesh, and their energy is on the bicrystal's. The values in PBEsol and RPBE are single points on r²SCAN's structures, scaled evenly to each method's own bulk volume. The bicrystal's mesh has 96 k-points, a Gaussian smearing of 0.15 eV is extrapolated to none, and the smooth cutoff's middle is 450 eV in r²SCAN, 450 eV in PBEsol and 450 eV in RPBE. The search for lower electronic states was on for these energies.", "search": "Potentials only proposed the structures. 340 trials, many with annealing, varied the grains' slide and the boundary's number of atoms, in repeats of up to 2 coincidence cells, at the crystal's own composition. Most ran on the learned potential NEP89, and the learned potential PET-MAD ranked the best. The first two searches, which were independent, ended on the same energy. r²SCAN relaxed 4 candidates, and this is the lowest that ended soundly, or the simplest within 0.003 J/m² plus 0.7% of it. The cut is the weakest that the potential found among 64 flat and wavy ones.", "lab_check": "Our energies of conducting compounds' boundaries have no lab check, as we found no usable measurement.", "our_tests": "These are of samples from all our crystals. Of 62 boundaries searched again, about three times as long and from other seeds, 4 fell by 3 to 5% in energy and no other by over 1%. In 30, grains 1.7 times as thick changed the energy by 1.3% on average (at most 6.5%), and the excess volume by 0.03 Å (10% of its mean). Relaxing 13 again, with no symmetry and the program's own tolerances and test for saddles, left 12 within 0.5%, while one grain of the other transformed. On six, VASP's r²SCAN was within 3% of our DFT code's in the work of separation, and in the energy within 4%, or 0.003 J/m² for a twin of 0.02.", "doubts": ["Its work of separation is an upper bound, as a larger repeat or a further search may find a weaker cut."], "geometry": {"disorientation_deg": 60.0, "lower_grain's_directions": {"x": "[1-10]", "y": "[00-1]"}, "r²SCAN_lattice_constants_A": [2.979, 2.979, 2.979], "in_series": ["the misorientation of the (111) twin, on other planes through [1-10], at 35.3° (the plane's inclination to (111))"]}, "boundary_energy_J_m2": {"r²SCAN": 1.448, "PBEsol": 1.425, "RPBE": 1.23}, "work_of_separation_J_m2": {"r²SCAN": 3.05, "PBEsol": 3.24, "RPBE": 2.49}, "agreement": "The methods agree on the sign of the boundary's energy, and span 15% of r²SCAN's value. The methods agree on the sign of the work of separation, and span 25% of r²SCAN's value.", "r²SCAN_form": {"about": "A bond joins unlike atoms within 3.22 Å, so any between like atoms go uncounted. An atom is disturbed if its nearest shells, of twelve or more atoms, lie, as a root mean square, over a tenth of the shortest bond from their places in either grain. A hole's radius is the distance from its middle to the nearest nucleus. Counts are for one boundary.", "excess_volume_A3_per_A2": 0.42, "repeat_in_coincidence_cells": 1, "repeat's_area_A2": 37.6, "the_boundary's_plane_is": "no mirror or glide plane", "disturbed_atoms_per_nm2": 37.2, "net_bonds_missing_per_nm2": 18.6, "bonds_cut_in_separation_per_nm2": 18.6, "shortest_distances_A": {"bicrystal": {"Al–Al": 2.75, "Al–Rh": 2.43, "Rh–Rh": 2.86}, "bulk": {"Al–Al": 2.98, "Al–Rh": 2.58, "Rh–Rh": 2.98}}, "roomiest_hole's_radius_A": {"bicrystal": 2.08, "bulk": 1.67}}, "r²SCAN_sites": {"about": "The 12 most disturbed of the boundary's unlike sites, and then the bulk's.", "columns": ["element", "height_over_the_boundary_A", "in_each_repeat", "bonds", "shortest_bond_A", "mean_bond_A", "voronoi_volume_A3", "bader_charge_e"], "rows": [["Rh", 0.57, 1, 6, 2.43, 2.46, 13.4, -2.63], ["Al", 0.57, 1, 6, 2.45, 2.51, 13.8, 1.99], ["Rh", -1.47, 1, 7, 2.45, 2.52, 13.3, -2.56], ["Al", -1.18, 1, 9, 2.45, 2.74, 15.2, 1.98], ["Rh", -1.39, 1, 7, 2.53, 2.57, 14.8, -2.26], ["Al", 1.06, 1, 5, 2.52, 2.6, 15.6, 1.86], ["Al", -1.45, 1, 7, 2.43, 2.55, 13.6, 1.99], ["Rh", 1.17, 1, 7, 2.51, 2.72, 15.3, -1.47], ["Al", -1.31, 1, 6, 2.57, 2.61, 14.6, 1.92], ["Al", 1.72, 1, 8, 2.46, 2.66, 14.7, 2.04], ["Rh", -1.41, 1, 7, 2.52, 2.67, 14.7, -1.55], ["Rh", 1.86, 1, 7, 2.5, 2.55, 14.2, -2.24], ["Rh", "bulk", null, 8, 2.58, 2.58, 13.2, -2.15], ["Al", "bulk", null, 8, 2.58, 2.58, 13.2, 2.15]]}, "r²SCAN_other_forms": [{"repeat_in_coincidence_cells": 2, "boundary_energy_J_m2": 1.616, "excess_volume_A3_per_A2": 0.44}, {"repeat_in_coincidence_cells": 1, "boundary_energy_J_m2": 1.649, "excess_volume_A3_per_A2": 0.46}], "r²SCAN_structure": {"about": "The relaxed bicrystal, in Cartesian Å. One boundary lies at z = 14.11, and the other at about -1.", "cell": [[4.212, 0.0, 0.0], [0.0, 8.936, 0.0], [2.106, -0.573, 28.214]], "atoms": ["Al 2.11 5.92 0.03", "Rh 4.21 7.42 0.12", "Rh 4.21 1.49 0.13", "Al 2.11 8.93 0.17", "Rh 4.21 4.45 0.19", "Al 4.21 0.02 2.17", "Al 4.21 2.95 2.18", "Al 4.21 5.96 2.19", "Rh 2.11 7.44 2.23", "Rh 2.11 1.50 2.24", "Rh 2.11 4.46 2.24", "Al 2.11 0.00 4.30", "Al 2.11 5.95 4.30", "Al 2.11 2.98 4.31", "Rh 4.21 7.45 4.31", "Rh 4.21 4.47 4.33", "Rh 4.21 1.49 4.33", "Al 4.21 5.96 6.41", "Rh 2.11 7.45 6.41", "Al 4.21 0.00 6.41", "Rh 2.11 4.47 6.41", "Al 4.21 2.98 6.42", "Rh 2.11 1.49 6.42", "Rh 4.21 7.45 8.50", "Rh 4.21 4.47 8.50", "Rh 4.21 1.49 8.52", "Al 2.11 5.95 8.52", "Al 2.11 2.99 8.53", "Al 2.11 0.00 8.53", "Rh 2.11 4.47 10.59", "Rh 2.11 7.44 10.59", "Rh 2.11 1.49 10.60", "Al 4.21 2.98 10.64", "Al 4.21 5.98 10.65", "Al 4.21 -0.02 10.66", "Rh 4.21 4.49 12.64", "Al 2.11 0.00 12.66", "Rh 4.21 7.45 12.70", "Rh 4.21 1.52 12.71", "Al 2.11 3.02 12.80", "Al 2.11 5.88 12.92", "Al 4.21 3.13 14.68", "Rh 2.11 7.59 14.68", "Al 2.11 1.13 15.17", "Rh 4.21 5.59 15.27", "Al 4.21 8.12 15.83", "Rh 2.11 3.57 15.97", "Al 2.11 6.07 16.61", "Rh 4.21 1.62 16.67", "Al 4.21 4.16 17.34", "Rh 2.11 -0.31 17.37", "Al 2.11 2.17 18.04", "Rh 4.21 6.64 18.07", "Al 4.21 0.18 18.75", "Rh 2.11 4.66 18.77", "Al 2.11 7.15 19.45", "Rh 4.21 2.69 19.48", "Al 4.21 5.17 20.16", "Rh 2.11 0.70 20.17", "Rh 4.21 7.66 20.87", "Al 2.11 3.19 20.88", "Rh 2.11 5.68 21.56", "Al 4.21 1.21 21.59", "Rh 4.21 3.70 22.27", "Al 2.11 8.18 22.29", "Rh 2.11 1.72 22.97", "Al 4.21 6.20 23.00", "Rh 4.21 -0.26 23.67", "Al 2.11 4.20 23.71", "Rh 2.11 6.74 24.37", "Al 4.21 2.29 24.43", "Rh 4.21 4.80 25.07", "Al 2.11 0.24 25.21", "Rh 2.11 2.77 25.77", "Al 4.21 7.23 25.88", "Rh 4.21 0.77 26.36", "Al 2.11 5.23 26.37", "Al 4.21 2.48 28.12"]}, "run_times": ["search for the boundary's low forms, on the learned potential NEP89 (in LAMMPS) and the learned potential PET-MAD, 2 runs: 385 to 451 s each on 16 vCPUs (AMD EPYC).", "r²SCAN relaxation of the bulk, in our DFT code (2 atoms): 17 s on 16 vCPUs (AMD EPYC).", "r²SCAN relaxation of one form of the boundary, with single points of it and of the perfect crystal, in our DFT code, 3 runs (78 to 86 atoms): 302 to 327 s each on 16 vCPUs (AMD EPYC).", "r²SCAN relaxation of one form of the boundary, with single points of it and of the perfect crystal, in our DFT code (180 atoms): 392 s on 32 vCPUs (AMD EPYC).", "r²SCAN single points of the bicrystal and the perfect crystal, in our DFT code, 2 runs (78 to 86 atoms): 1,795 to 2,042 s each on 16 vCPUs (AMD EPYC).", "search for the weakest cut, on the learned potential PET-MAD (78 atoms): 113 s on 16 vCPUs (AMD EPYC).", "r²SCAN relaxation and single point of the cleaved cell, in our DFT code (78 atoms): 556 s on 16 vCPUs (AMD EPYC).", "PBEsol relaxation of the bulk, in our DFT code (2 atoms): 13 s on 16 vCPUs (AMD EPYC).", "PBEsol single points of the bicrystal and the perfect crystal, in our DFT code (78 atoms): 855 s on 16 vCPUs (AMD EPYC).", "PBEsol single point of the cleaved cell, in our DFT code (78 atoms): 231 s on 16 vCPUs (AMD EPYC).", "RPBE relaxation of the bulk, in our DFT code (2 atoms): 14 s on 16 vCPUs (AMD EPYC).", "RPBE single points of the bicrystal and the perfect crystal, in our DFT code (78 atoms): 1,000 s on 16 vCPUs (Intel Xeon).", "RPBE single point of the cleaved cell, in our DFT code (78 atoms): 274 s on 16 vCPUs (AMD EPYC).", "r²SCAN single points of the bicrystal and the perfect crystal, in our DFT code (180 atoms): 2,044 s on 32 vCPUs (AMD EPYC)."]}